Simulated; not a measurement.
{"formula": "MgPd2Au6", "space_group": "P4_2/mnm", "property": "plasma frequency and Fermi velocity", "method": {"name": "r²SCAN", "program": "The DFT code and BoltzTraP2 26.3.1", "known_error": "In our tests on 28 metals, its plasma frequencies missed the measured ones by 13% in the median and were mostly too high, most of all in the magnets Fe and FeSn, at 1.7 and 2.6 times the measured."}, "notes": ["BoltzTraP2 interpolated the bands from 3036 irreducible k-points. The sums over the Fermi surface are at 300 K, without spin–orbit coupling. The plasma frequency is Drude's, unscreened. All electrons are taken to have one mean free path λ, which isn't calculated. Correlations that make electrons heavier are left out."], "values": {"plasma_frequency_eV": 5.86, "rms_fermi_velocity_1e5_m_per_s": 9.11, "resistivity_times_mean_free_path_1e-16_ohm_m2": 14.0, "lowest_plasma_frequency_eV": 5.66, "highest_plasma_frequency_eV": 5.95, "resistivity_times_mean_free_path_along_best_axis_1e-16_ohm_m2": 13.5, "resistivity_times_mean_free_path_along_worst_axis_1e-16_ohm_m2": 15.1}, "structure": {"cell": {"a": 8.63, "c": 4.04}, "sites": [["Mg", "2a", 0, 0, 0], ["Pd", "4f", 0.3381, 0.3381, 0], ["Au", "4g", 0.3349, 0.6651, 0], ["Au", "8i", -0.0003, 0.671, 0]], "relaxed_in": "r²SCAN", "starting_structure": "a guess, made by putting other elements into another crystal's structure, and relaxing or resizing it with learned potentials"}, "ground_state": {"method": "r²SCAN", "program": "dft", "energy_above_hull_meV_per_atom": 4, "magnetic_order": "none"}, "notes_on_the_results": {"notes": ["The plasma frequency is 5.95 eV in the ab plane and 5.66 along c, with a root mean square of 5.86. On their own k-mesh, these sums have 0.26 states per eV and atom at the Fermi level.", "The resistivity times λ is 13.5 × 10⁻¹⁶ Ω m² in the ab plane and 15.1 along c, with a harmonic mean of 14.0."]}, "run_times": {"this_property": ["r²SCAN single point with band energies, 17 runs (18 atoms, 160 k-points): from 17 s (bands at 90 k-points) to 4.4 min (bands at 320 k-points) on 16 vCPUs, summing to 18 min.", "BoltzTraP2, band interpolation and Boltzmann transport, 6 runs (18 atoms, 10 bands): from 15 s (40 irreducible k-points) to 2.3 min (3,036 irreducible k-points) on 4 vCPUs (AMD EPYC), summing to 3.7 min.", "Together these used 4.9 vCPU-hours."]}}